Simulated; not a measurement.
{"series": "Pairs of As on a site of C with a defect on a site of C in diamond, at the charge +1", "what_changes": "the partner", "about": "These values are gathered from the members' own records, and the series may have further members that aren't given here. A pair of members is compared in the methods that have both. The methods disagree on it if two put it in opposite orders, each by more than any stated margin, and it's otherwise too close to tell if one is within that margin. Signs are counted likewise. A percentage is null where the mean size is within the margin. Agreement between methods doesn't show that they're right.", "quantities": [{"quantity": "the relaxation volume with the Fermi level tied to the conduction band's edge, in Å³", "methods_and_checks": ["Plane-wave PAW DFT, from supercells' stresses, with each method on its own lattice. Against measurements, and as a share of their mean size, HSE06 missed the volumes of 12 dopants in Si, Ge, GaAs and diamond by 20% on average, the pressure shifts of 16 levels in Si, Ge, GaAs and InP by 19%, and the traceless dipoles of 6 defects in Si and diamond by 26%, with every clear sign right. Most of those levels' shifts are largely the band's own. No other host was checked, and so no oxide or nitride."], "members": [{"member": "Al on a site of C", "note": "In the search this pair lay above its separated parts at every Fermi level, so it isn't bound, and would last only while they can't move.", "HSE06": 19.4, "DD-r²SCAN": 19.5, "r²SCAN": 19.9}, {"member": "Be on a site of C", "HSE06": 11.6, "DD-r²SCAN": 11.7, "r²SCAN": 12.1}, {"member": "Mg on a site of C", "HSE06": 17.8, "DD-r²SCAN": 18.0, "r²SCAN": 18.5}, {"member": "N on a site of C", "HSE06": 13.1, "DD-r²SCAN": 13.2, "r²SCAN": 13.5}, {"member": "O on a site of C", "HSE06": 13.1, "DD-r²SCAN": 13.2, "r²SCAN": 13.6}, {"member": "a vacancy of C", "HSE06": 6.1, "DD-r²SCAN": 6.2, "r²SCAN": 6.3}], "agreement": {"margin": 0.7, "all methods": {"on_each_member's_sign": {"agree": 6, "disagree": 0}, "on_each_pair's_order": {"agree": 14, "disagree": 0, "too_close_to_tell": 1}}, "DD-r²SCAN against HSE06": {"on_each_member's_sign": {"agree": 6, "disagree": 0}, "on_each_pair's_order": {"agree": 14, "disagree": 0, "too_close_to_tell": 1}, "mean_difference": 0.117, "mean_absolute_difference_as_percent_of_the_mean_size": 0.9, "mean_absolute_difference_in_changes_between_members_as_percent_of_their_mean_size": 0.6}, "r²SCAN against HSE06": {"on_each_member's_sign": {"agree": 6, "disagree": 0}, "on_each_pair's_order": {"agree": 14, "disagree": 0, "too_close_to_tell": 1}, "mean_difference": 0.467, "mean_absolute_difference_as_percent_of_the_mean_size": 3.5, "mean_absolute_difference_in_changes_between_members_as_percent_of_their_mean_size": 3.3}}}]}